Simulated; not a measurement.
{"formula": "BeSb2", "space_group": "C2/c", "property": "infrared spectrum", "method": {"name": "r²SCAN+rVV10, from the harmonic vibrations at Γ and the Born charges, with the response to a field in r²SCAN", "program": "dft", "known_error": "In our tests of r²SCAN on 200 measured infrared and Raman lines of 41 crystals, half of the frequencies were within 1.6% and nine in ten within 7%, soft ones worst, but no intensity was compared with a measurement."}, "notes": ["By symmetry, the optical modes are 17Ag + 19Bg, seen in Raman spectra alone; and 16Au + 17Bu, seen in infrared spectra alone.", "Only a few kinds of bond are examined in naming a mode's motion, so it may also stretch others.", "The lines are at their harmonic, transverse frequencies. Stability away from Γ wasn't calculated. Intensities are areas, averaged over directions and for a mole of the formula as it's written. A relative one has the largest as 100, and is null where symmetry forbids the line. Brackets give the direction of the field that is absorbed. Only the main shares of the kinetic energy are given.", "The remaining notes are on the crystal's structure and ground state.", "The ground state's two gaps alone don't show whether spin–orbit coupling has inverted the bands.", "With spin–orbit coupling a gap in r²SCAN+rVV10 is usually too narrow, unless the bands are inverted, so it needn't be nearer the real one than the gap without."], "caution": "Some of these results are doubtful; see the notes after them.", "values": {"infrared_active_lines": 33, "strongest_line_cm-1": null}, "structure": {"cell": {"a": 11.875, "b": 11.871, "c": 9.287, "beta": 108.6}, "sites": [["Be", "8f", 0.082, 0.1866, 0.0787], ["Be", "8f", 0.1683, 0.4377, 0.4183], ["Sb", "4e", 0, 0.0816, 0.25], ["Sb", "4e", 0, 0.5428, 0.25], ["Sb", "8f", 0.0786, 0.3123, 0.5604], ["Sb", "8f", 0.1726, 0.0617, 0.9423], ["Sb", "8f", 0.2299, 0.3127, 0.2469]], "relaxed_in": "r²SCAN+rVV10", "starting_structure": "a guess, made by putting other elements into another crystal's structure, and relaxing or resizing it with learned potentials"}, "ground_state": {"method": "r²SCAN+rVV10", "program": "dft", "energy_above_hull_meV_per_atom": 7, "magnetic_order": "none"}, "notes_on_the_results": {"notes": ["In r²SCAN+rVV10 the gap is only 0.29 eV, under the 0.3 eV that we ask of an infrared spectrum. So the spectrum's numbers are only as calculated, and none but the number of lines counts as a value.", "The second strongest line, at 515 cm⁻¹, is 97% as strong as the strongest, so a small error could make them change places.", "The Born charges, as means over directions and each element's atoms, are 0.28 for Be and −0.14 for Sb. A line's dipole needn't follow from the mean Born charges, since their principal values run from 0.04 to 0.58 for Be and from −0.69 to 0.62 for Sb.", "Spin–orbit coupling more than halves the gap in r²SCAN+rVV10, so these values, which leave it out, may be far off.", "The remaining notes are on the crystal's structure and ground state.", "In r²SCAN+rVV10, a gap as narrow as this crystal's is often half the real one, or less."]}, "run_times": {"this_property": ["r²SCAN+rVV10 finite-difference Γ-point phonons with their ground state (24 atoms, 75 k-points): 11 min on 16 vCPUs (AMD EPYC).", "r²SCAN DFPT permittivity and Born charges with their ground state (24 atoms, 75 k-points, further k-points of its own for the field's response): 6.5 min on 16 vCPUs (AMD EPYC).", "Together these used 4.7 vCPU-hours."]}}